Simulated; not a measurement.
{"formula": "MgCdPdO4", "space_group": "Imma", "property": "effective masses", "method": {"name": "r²SCAN without spin–orbit coupling or phonons, as the bare bands' conductivity masses, averaged over each edge's carriers at 300 K", "program": "The DFT code and BoltzTraP2 26.3.1"}, "notes": ["A carrier's mass is the harmonic mean over directions.", "The distance to the next band is the least at one k-point, among the states within 0.1 eV of the edge.", "Coordinates of k are in the reciprocal axes of the conventional cell.", "The remaining notes are on the crystal's structure and ground state.", "The gap of an oxide of Zn, Cd, In or tetravalent Sn in r²SCAN is often half the real one."], "caution": "Some of these results are doubtful; see the notes after them.", "values": {"electron_mass_mₑ": 0.65, "electron_masses_by_direction_mₑ": {"along a": 0.59, "along c": 0.67, "along b": 0.72}, "electron_density_of_states_mass_mₑ": 0.75, "effective_density_of_conduction_states_at_300_K_per_cm3": 1.6e+19, "conduction_bottom_at": "zone-boundary point k = (0, 0, 1)", "distance_to_the_next_conduction_band_eV": 0.14, "hole_mass_mₑ": 2.2, "hole_masses_by_direction_mₑ": {"along b": 0.81, "along c": 9.1, "along a": 35}, "hole_density_of_states_mass_mₑ": 7.4, "effective_density_of_valence_states_at_300_K_per_cm3": 5e+20, "valence_top_at": "near k = (0, 0, 0.44)", "distance_to_the_next_valence_band_eV": 0.0}, "structure": {"cell": {"a": 6.103, "b": 6.235, "c": 8.828}, "sites": [["Mg", "4c", 0.25, 0.25, 0.25], ["Cd", "4e", 0, 0.25, 0.6446], ["Pd", "4a", 0, 0, 0], ["O", "8h", 0, 0.0341, 0.2267], ["O", "8i", 0.2129, 0.25, 0.0091]], "relaxed_in": "r²SCAN", "starting_structure": "a guess, made by putting other elements into another crystal's structure, and relaxing or resizing it with learned potentials"}, "ground_state": {"method": "r²SCAN", "program": "dft", "energy_above_hull_meV_per_atom": 5, "magnetic_order": "none"}, "notes_on_the_results": {"notes": ["The gap of these bands, 1.09 eV, is well under HSE06's with spin–orbit coupling, 2.27, so their edges may be other states than the real ones, or have other shapes."], "on_the_method": {"known_error": "These bands' gap is far from HSE06's, which our tests don't cover, and a light band's mass can then be off by a factor of two or more."}}, "run_times": {"this_property": ["r²SCAN single point with band energies, 3 runs (14 atoms, 4×4×4 k-mesh): from 6 s (bands at 1 k-point) to 22 s (bands at 86 k-points) on 4 vCPUs, summing to 36 s.", "r²SCAN single point with band energies, 4 runs (14 atoms, 4×4×4 k-mesh): from 6 s (bands at 253 k-points) to 13 s (bands at 295 k-points) on 16 vCPUs, summing to 39 s.", "BoltzTraP2, band interpolation and Boltzmann transport (14 atoms, 5 bands, 652 irreducible k-points): 31 s on 4 vCPUs (AMD EPYC).", "Together these used 15 vCPU-minutes."]}}